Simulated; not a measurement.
{"formula": "Sc5Ga2As2", "space_group": "Cmce", "property": "Bader charges", "method": {"name": "r²SCAN, with Bader's analysis of the density", "program": "our DFT code", "known_error": "In our tests on over 100 crystals, our DFT code's and VASP's mean charges of an element differed by 0.01 e in the median, and by about 0.3 e at most, in perchlorates, where our DFT code's match a calculation with all the electrons."}, "notes": ["A Bader charge is not an oxidation state: in a salt it's usually smaller, and in an alloy it also counts how the atoms share the space.", "Our own script averages the atoms' charges, and gives any maximum of the density on a bond between two like atoms of a non-metal or metalloid to those atoms.", "Electrons between the atoms, as in an electride, count as an atom's unless the density has a maximum there."], "caution": "The crystal's structure or ground state is in some doubt; see the notes after the results.", "values": {"mean_charges_e": {"Sc": 1.52, "Ga": -1.89, "As": -1.9}, "mean_basin_volumes_Å3": {"Sc": 12.1, "Ga": 28.0, "As": 31.7}}, "structure": {"cell": {"a": 13.852, "b": 7.206, "c": 7.217}, "sites": [["Sc", "4a", 0, 0, 0], ["Sc", "16g", 0.1376, 0.1698, 0.3346], ["Ga", "8f", 0, 0.1264, 0.6259], ["As", "8d", 0.202, 0, 0]], "relaxed_in": "r²SCAN", "starting_structure": "a guess, made by putting other elements into another crystal's structure, and relaxing or resizing it with learned potentials"}, "ground_state": {"method": "r²SCAN", "program": "our DFT code", "energy_above_hull_meV_per_atom": 0, "magnetic_order": "ferromagnetic", "kind_of_order_is_decided_in_this_method": false}, "notes_on_the_results": {"notes": ["The remaining notes are on the crystal's structure and ground state.", "The magnetic order is undecided, since the lowest states are too close to rank with confidence. DFT often gives a metal weak moments that the real one lacks, so this one's may not be real."]}, "run_times": {"this_property": ["Our DFT code, r²SCAN single point with Bader charges (18 atoms, 300 k-points, spin-polarised): 89 s on 16 vCPUs (AMD EPYC)."]}}